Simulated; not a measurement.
{"title": "Diffusion of Ar through β-W, as an interstitial", "series": ["Ar in elemental metals, between the sites", "Light impurities in β-W, between the sites"], "method": "Plane-wave PAW DFT in VASP 6.6.1, in a neutral periodic cell of the ideal crystal, of fixed size, with no spin–orbit coupling. The supercells have no spin, though PBEsol tested the guest's main structures for a moment. The learned potentials PET-OMat-S 1.0 and PET-MAD-S 1.6 proposed structures and shaped the optimiser's steps, and give none of the values. r²SCAN relaxed them with quicker settings: a coarse 2×2×2 k-mesh, a smearing of 0.2 eV, a cutoff of 400 eV, and softer PAW datasets, some with fewer semicore shells. Those also gave the guest's force constants, by central differences with the host held still. Its final energies are single points at 500 eV, with the recommended or harder datasets, on a 4×4×4 mesh in the coarse mesh's density (Harris's energy), extrapolated from a smearing of 0.1 eV to none. For those each structure was given any symmetry that it had within 0.1 Å, and stretched to those datasets' lattice, which was relaxed at 800 eV. r²SCAN+rVV10, PBEsol and RPBE gave single points at those structures on the coarse mesh, stretched to each one's own lattice (for r²SCAN+rVV10 only to first order, by the pressure), and take r²SCAN's correction for the mesh and its force constants. Each relaxed its own gases and elements.", "search": "Between them the potentials found 19 forms and tried 91 paths. r²SCAN's runs on those that could matter numbered 21 for single points, 1 for relaxations and 9 for searches for saddles. Each new saddle that converged was followed down to its ends. Twenty random cases were searched again, harder and from another seed but with the same potentials. They gave no path that was over 0.02 eV (1%) lower. The guest may push out a host atom that stays near, but the crystal has no other defect. In a real film, grain boundaries are often much faster than the lattice.", "definitions": "A migration barrier is the highest saddle of the lowest path found on which the guest can travel without end in those directions, over its lowest form. Directions are on the conventional cell's three axes. The diffusivity is a lone interstitial's, from harmonic transition-state theory for each hop found, summed over the crystal's network of them. It counts only the guest's own vibrations, and leaves out the host's, tunnelling, recrossing, expansion, melting and changes of phase. The theory fails where a barrier is under a few kT, and an error of 0.1 eV is 0.75 decades at 400 °C. The activation energy and D₀ are those of the tangent to ln D against 1/kT. The permeability is the interstitials' steady flux times a film's thickness, with 1 bar of each named gas on one side and no guest on the other. It assumes a dilute solution, surfaces in equilibrium with the gases, and that no compound of the guest forms, so under a reactive gas it's only a coefficient, to be scaled down to the guest's real activity. A relaxation volume is the defect's swelling of the crystal at a fixed shape: the rise in the cell's pressure times its volume, over the bulk modulus for an even scaling of the perfect crystal. A free crystal's can differ much where the crystal is anisotropic or its atoms shift under pressure, and a small one even in sign. The strain energy is roughly what the even swelling would release, and hasn't been taken off.", "known_errors": "We found no sound measurement for this sort of guest and host, so these values are unchecked. In tests, a still finer mesh moved barriers by up to 0.04 eV (3%) in eight cases, harder datasets at 600 eV by up to 0.01 eV (1%) in six, and a self-consistent density by as much in five. The fine mesh's own correction can be 0.2 eV (about 10%), so the path that the coarse one chose may not be quite the lowest. The cell's size wasn't tested. Relaxation volumes come from the coarse mesh, and were up to 12% off for five interstitials, and probably about 20% for copper's vacancy, though one doubtful test gave 50%. A hop that seemed to lie well under the highest had only one single point, which can miss its top.", "host": {"name": "β-W", "structure": "A15 (the β phase)", "space_group": "Pm-3n (223)", "r²SCAN lattice constants, Å": [5.061, 5.061, 5.061], "r²SCAN bulk modulus, under a uniform stretch with no relaxation, GPa": 316, "supercell": "128 sites, about 14 Å or more from their images"}, "traps": "In r²SCAN, a vacancy binds this guest by 7.05 eV. With vacancies in equilibrium, r²SCAN has only about 10^-26 of the guests as interstitials at 400 °C. So a measured diffusivity would be that much lower, unless the guest moves faster with vacancies, which wasn't calculated. Such traps lower the effective diffusivity, but not the steady permeation by interstitials.", "values": {"migration barrier in all three dimensions, eV": {"static": {"r²SCAN": 0.54, "r²SCAN+rVV10": 0.57, "PBEsol": 0.62, "RPBE": 0.46}, "with zero-point energies": {"r²SCAN": 0.53, "r²SCAN+rVV10": 0.56, "PBEsol": 0.61, "RPBE": 0.45}}, "agreement": "r²SCAN, r²SCAN+rVV10, PBEsol and RPBE put the lowest static barrier from 0.46 to 0.62 eV, a spread of 30% of r²SCAN's value.", "diffusivity": {"log₁₀ D, with D in m²/s": {"100 °C": {"r²SCAN": -14.0, "r²SCAN+rVV10": -14.4, "PBEsol": -15.0, "RPBE": -12.9}, "400 °C": {"r²SCAN": -10.7, "r²SCAN+rVV10": -10.9, "PBEsol": -11.3, "RPBE": -10.1}, "800 °C": {"r²SCAN": -9.2, "r²SCAN+rVV10": -9.3, "PBEsol": -9.6, "RPBE": -8.8}}, "activation energy at 400 °C, eV": {"r²SCAN": 0.54, "r²SCAN+rVV10": 0.57, "PBEsol": 0.62, "RPBE": 0.46}, "log₁₀ D₀ at 400 °C, with D₀ in m²/s": {"r²SCAN": -6.7, "r²SCAN+rVV10": -6.7, "PBEsol": -6.7, "RPBE": -6.7}}, "log₁₀ of the permeability, in atoms m⁻¹ s⁻¹": {"under Ar": {"100 °C": {"r²SCAN": -179.7, "r²SCAN+rVV10": -178.0, "PBEsol": -166.9, "RPBE": -178.1}, "400 °C": {"r²SCAN": -93.0, "r²SCAN+rVV10": -92.1, "PBEsol": -85.9, "RPBE": -92.1}, "800 °C": {"r²SCAN": -52.8, "r²SCAN+rVV10": -52.2, "PBEsol": -48.3, "RPBE": -52.2}}}}, "the lowest form, in r²SCAN": {"form": "The guest lies 1.79 Å from the nearest site, which is one of W.", "guest's nearest atoms' distances, Å": {"W": [2.23, 2.23, 2.23, 2.29, 2.29]}, "guest's Bader charge, e": -0.66, "guest's Bader volume, Å³": 11.6, "quanta of the guest's vibrations, meV": [36, 48, 48], "relaxation volume, Å³": 17.5, "strain energy of the fixed cell, eV": 0.15, "atoms around the guest (x y z from it, Å)": "W 1.57 -1.57 0.00; W -1.57 0.00 -1.57; W 0.00 1.57 1.57; W 1.32 1.32 -1.32; W -1.32 -1.32 1.32; W 1.30 -1.29 -2.58; W 2.58 1.30 1.29; W -1.29 2.58 -1.30; W -1.30 -2.58 -1.29; W 1.29 -1.30 2.58; W -2.58 1.29 1.30"}, "the highest saddle for travel in all three dimensions, in r²SCAN": {"on a hop in which": "the guest moves 1.17 Å", "form": "The guest lies 1.55 Å from the nearest site, which is one of W.", "guest's nearest atoms' distances, Å": {"W": [2.2, 2.21, 2.22, 2.52, 2.62, 2.7]}, "guest's Bader charge, e": -0.56, "guest's Bader volume, Å³": 12.0, "quanta of the guest's vibrations across the path, meV": [48, 58], "relaxation volume, Å³": 19.7, "strain energy of the fixed cell, eV": 0.18, "atoms around the guest (x y z from it, Å)": "W -0.14 2.08 0.72; W -1.69 -1.28 0.62; W 1.45 -1.48 -0.79; W 1.13 -1.24 1.88; W -1.57 0.14 -2.09; W 1.11 1.46 -1.98; W 2.44 1.54 0.58; W -2.72 1.44 0.58; W -1.44 0.19 3.11; W -1.45 -2.41 -2.00"}, "path": {"about": "These hops can be repeated without end, with any steps between forms that differ by under 0.35 Å, which are taken to have no barrier and aren't listed. Energies here are r²SCAN's with the quicker settings, which can be 0.1 eV or more off, over form A, which is the lowest. A form with no energy wasn't fully relaxed in DFT, and its shape may be a learned potential's.", "forms": {"A": {"energy, eV": 0.0, "form": "The guest lies 1.79 Å from the nearest site, which is one of W.", "guest's nearest atoms' distances, Å": {"W": [2.23, 2.23, 2.23, 2.29, 2.29]}}, "B": {"energy, eV": null, "form": "The guest lies 1.58 Å from the nearest site, which is one of W.", "guest's nearest atoms' distances, Å": {"W": [2.21, 2.21, 2.21, 2.26, 2.82]}}}, "hops": [{"from": "A", "to": "B", "in which": "the guest moves 1.17 Å", "top, eV": 0.5}, {"from": "B", "to": "A", "in which": "the guest moves 1.17 Å", "top, eV": 0.5}]}, "run_times": ["a perfect crystal, relaxed in r²SCAN in VASP, 3 runs (1 to 8 atoms): 75 to 435 s each on 32 vCPUs (AMD EPYC).", "a perfect crystal, relaxed in PBEsol in VASP, 2 runs (1 to 8 atoms): 55 to 154 s each on 32 vCPUs (AMD EPYC).", "a perfect crystal, relaxed in RPBE in VASP, 2 runs (1 to 8 atoms): 168 to 237 s each on 32 vCPUs (AMD EPYC, Intel Xeon).", "a perfect crystal, relaxed in r²SCAN+rVV10 in VASP, 2 runs (1 to 8 atoms): 73 to 271 s each on 32 vCPUs (AMD EPYC).", "a reference gas, relaxed in r²SCAN in VASP, with its vibrations (1 atoms): 55 s on 16 vCPUs (AMD EPYC).", "a reference gas, relaxed in PBEsol in VASP, with its vibrations (1 atoms): 25 s on 16 vCPUs (Intel Xeon).", "a reference gas, relaxed in RPBE in VASP, with its vibrations (1 atoms): 31 s on 16 vCPUs (AMD EPYC).", "a reference gas, relaxed in r²SCAN+rVV10 in VASP, with its vibrations (1 atoms): 80 s on 16 vCPUs (Intel Xeon).", "single points in r²SCAN and r²SCAN+rVV10 in VASP, with Bader charges by critic2, and r²SCAN's levels on the fine mesh, 3 runs (128 to 129 atoms): 5,396 to 19,777 s each on 32 vCPUs (AMD EPYC).", "a PBEsol single point in VASP, on the coarse mesh, 3 runs (128 to 129 atoms): 1,804 to 3,346 s each on 16 vCPUs (AMD EPYC, Intel Xeon).", "a RPBE single point in VASP, on the coarse mesh, 3 runs (128 to 129 atoms): 1,522 to 2,491 s each on 16 vCPUs (AMD EPYC, Intel Xeon).", "a search for forms and paths with the learned potential PET-OMat-S 1.0, which only proposes structures (129 atoms): 1,356 s on 8 vCPUs (AMD EPYC).", "a search for forms and paths with the learned potential PET-MAD-S 1.6, which only proposes structures (129 atoms): 1,243 s on 8 vCPUs (AMD EPYC).", "the choice of the next runs, with any further paths from the learned potential PET-OMat-S 1.0, 11 runs: 2 to 107 s each on 4 vCPUs (AMD EPYC, Intel Xeon).", "a r²SCAN single point in VASP, to screen a proposed structure, 21 runs (129 atoms): 1,440 to 3,517 s each on 16 vCPUs (AMD EPYC, Intel Xeon).", "a r²SCAN relaxation in VASP, with the guest's force constants (129 atoms): 8,881 s on 32 vCPUs (AMD EPYC).", "a r²SCAN search for a saddle in VASP, with the guest's force constants and a descent to its ends, 5 runs (129 atoms): 4,992 to 14,174 s each on 32 vCPUs (AMD EPYC, Intel Xeon).", "a r²SCAN search for a saddle in VASP, from an elastic band, with the guest's force constants and a descent to its ends, 4 runs (129 atoms): 13,921 to 26,612 s each on 32 vCPUs (AMD EPYC, Intel Xeon).", "PBEsol single points in VASP, with and without spin, 2 runs (129 atoms): 3,153 to 7,444 s each on 16 vCPUs (AMD EPYC, Intel Xeon)."]}